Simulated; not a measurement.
{"property": "segregation of a dopant, solute or vacancy to a planar fault", "host": "Pt", "host_structure": "fcc", "fault": "top of the slip by 1/6[1 1 -2] on (1 1 1)", "guest": "Mg on a site of Pt", "series": ["Guests on sites of Pt at the top of the slip by 1/6[1 1 -2] on (1 1 1) in fcc Pt"], "definition": "A segregation energy is that of the cell with the guest at a site, less that with it at the reference, 10.3 Å from the fault's middle. A negative one means that the fault binds the guest. The crystal has slipped by 0.88 of the vector, where its energy is highest, so a negative one lowers the barrier to slip.", "method": "r²SCAN, with plane waves and PAW, in a fixed periodic cell of 120 sites, in which the faults lie 23 Å apart and the guest 9.7 Å from its images. The learned potential PET-MAD, which knows no charge, relaxed 15 starts, with the guest or its neighbours pushed off each site. r²SCAN relaxed every atom, from each ideal site, keeping each start's symmetry, with each atomic plane's centre held sideways. The plane waves faded out smoothly about a cutoff of 570 eV, with Gaussian smearing of 0.2 eV, and energies are taken to zero width. It was relaxed on 4×4×1 k-points, and its energy is on 7×7×2. The DFT code's search for lower electronic states ran on each final structure, on the coarser mesh, and included magnetic ones. PBEsol and RPBE repeated the main sites as single points on r²SCAN's structures, at 330 and 330 eV. The structures were scaled by 0.994 for PBEsol and 1.013 for RPBE, which brings the pure host to that functional's own volume. There is no spin–orbit coupling, and no vibration or temperature. Neighbours are listed out to 3.40 Å, or to 1.22 times the nearest one's distance if that is more.", "known_errors": "These segregation energies haven't been checked against measurements. Wider or longer cells, or denser k-meshes, moved the energies of ten substitutional solutes in nonmagnetic elemental metals by 0.005 eV (5%) on average, and at most by 0.02. Larger cells weren't tried in compounds. A search with three times the starts and no symmetry changed one of 13 cases drawn at random, none of them an interstitial, by over 0.01 eV. That was Ni in TiN, by 0.06, which can leave its site in several directions. A metal's expansion is an estimate, corrected by the finer mesh's stress and a guessed stiffness, and can differ by 0.05 Å from its relaxed structure's.", "segregation_energy_on_the_site_nearest_the_fault's_middle_eV": {"r2SCAN": 0.0, "PBEsol": -0.025, "RPBE": -0.021}, "agreement": "A method is within 0.01 of zero, so the sign is unsure. They span 0.025, or 163% of their mean size.", "lowest_site_near_the_fault": {"height_ang": -3.47, "segregation_energy_eV": {"r2SCAN": -0.073, "PBEsol": -0.074, "RPBE": -0.068}}, "sites": [{"height_ang": -1.17, "segregation_energy_eV": {"r2SCAN": 0.0, "PBEsol": -0.025, "RPBE": -0.021}, "r2SCAN": {"without_the_guest": {"neighbours_ang": "8 Pt at 2.787, 3 Pt at 2.806, 1 Pt at 2.950", "bader_charge_e": -0.01}, "neighbours_ang": "2 Pt at 2.747, 2 Pt at 2.758, 2 Pt at 2.764, 1 Pt at 2.785, 2 Pt at 2.792, 2 Pt at 2.799, 1 Pt at 2.877", "move_off_the_site_ang": 0.05, "bader_charge_e": 1.66, "segregation_on_the_coarser_mesh_eV": 0.003}}, {"height_ang": -3.47, "segregation_energy_eV": {"r2SCAN": -0.073, "PBEsol": -0.074, "RPBE": -0.068}, "r2SCAN": {"without_the_guest": {"neighbours_ang": "3 Pt at 2.782, 6 Pt at 2.787, 3 Pt at 2.806", "bader_charge_e": 0.01}, "neighbours_ang": "3 Pt at 2.756, 1 Pt at 2.759, 5 Pt at 2.767, 2 Pt at 2.781, 1 Pt at 2.786", "move_off_the_site_ang": 0.05, "bader_charge_e": 1.66, "segregation_on_the_coarser_mesh_eV": -0.074}}, {"height_ang": -5.74, "segregation_energy_eV": {"r2SCAN": -0.031}, "r2SCAN": {"without_the_guest": {"neighbours_ang": "6 Pt at 2.784, 6 Pt at 2.787", "bader_charge_e": 0.0}, "neighbours_ang": "3 Pt at 2.750, 3 Pt at 2.757, 6 Pt at 2.762", "move_off_the_site_ang": 0.0, "bader_charge_e": 1.66, "segregation_on_the_coarser_mesh_eV": -0.039}}, {"height_ang": -8.01, "segregation_energy_eV": {"r2SCAN": -0.008}, "r2SCAN": {"without_the_guest": {"neighbours_ang": "12 Pt at 2.786", "bader_charge_e": 0.0}, "neighbours_ang": "6 Pt at 2.756, 5 Pt at 2.762, 1 Pt at 2.766", "move_off_the_site_ang": 0.01, "bader_charge_e": 1.66, "segregation_on_the_coarser_mesh_eV": -0.016}}, {"height_ang": -10.29, "role": "the reference", "stands_at_eV": 0.0, "r2SCAN": {"without_the_guest": {"neighbours_ang": "12 Pt at 2.787", "bader_charge_e": 0.0}, "neighbours_ang": "6 Pt at 2.758, 6 Pt at 2.764", "move_off_the_site_ang": 0.0, "bader_charge_e": 1.66}}], "change_in_the_fault's_energy_for_each_percent_of_those_sites_mJ_per_m2": {"about": "It's an estimate for dilute guests spread at random, with no segregation. One part sums the energies on the 6 atomic planes of Pt nearest the fault, and is uncertain by about 1.1, from the reference alone. The other is from the fault's own stress, as each per cent changes the lattice by −0.012%, taken as alike along all axes.", "r2SCAN": -5.5, "its_parts": {"from_the_sites": -5.0, "from_the_lattice": -0.5}}, "relaxation_volume_at_the_reference_from_the_cell's_pressure_r2SCAN_ang3": -0.6, "clean_fault_r2SCAN": {"energy_mJ_per_m2": 338, "expansion_along_the_normal_ang": 0.09, "volume_for_each_site_ang3": 15.37}, "perfect_crystal_r2SCAN": {"space_group": "Fm-3m (225)", "unstrained_cell_to_which_the_indices_refer": {"a_ang": 3.942, "b_ang": 3.942, "c_ang": 3.942, "alpha": 90.0, "beta": 90.0, "gamma": 90.0}, "bulk_modulus_at_fixed_shape_and_sites_GPa": 271}, "structures_r2SCAN": {"about": "The atoms are those nearest the guest, in Å from it, with z along the fault's normal.", "cell_ang": [[8.361, -4.827, 0.0], [0.0, 9.655, 0.0], [-0.167, 1.513, 22.847]], "at_a_height_of_-1.17_ang": ["Mg 0.000 0.000 0.000", "Pt -0.144 1.541 2.270", "Pt 1.264 -0.898 2.267", "Pt -1.369 2.392 -0.040", "Pt 1.389 -2.384 -0.044", "Pt -1.368 -2.401 -0.054", "Pt -2.763 0.011 -0.052", "Pt 1.407 2.403 -0.039", "Pt 2.790 0.013 -0.041", "Pt -1.365 -0.792 -2.304", "Pt 0.015 1.597 -2.296", "Pt 1.393 -0.790 -2.298", "Pt -1.542 -0.893 2.259", "Pt 2.636 1.520 2.287", "Pt -2.783 1.623 -2.340", "Pt 0.015 -3.227 -2.342", "Pt 2.812 1.622 -2.337", "Pt -2.943 1.511 2.283", "Pt -0.159 -3.308 2.282", "Pt -0.150 -0.090 4.561", "Pt 1.237 3.933 2.289", "Pt 4.026 -0.899 2.287", "Pt -1.560 3.925 2.285", "Pt -4.158 -2.404 -0.058", "Pt 2.622 -3.317 2.283", "Pt -4.169 2.425 -0.054", "Pt 0.018 -4.827 -0.052", "Pt -4.154 -0.788 -2.351", "Pt -2.758 -3.206 -2.351", "Pt -1.380 4.010 -2.347"], "at_the_reference": ["Mg 0.000 0.000 0.000", "Pt -0.001 1.593 -2.250", "Pt 1.380 0.795 2.252", "Pt 1.381 -0.800 -2.250", "Pt -1.381 0.795 2.252", "Pt -1.382 -0.799 -2.250", "Pt -0.001 -1.597 2.251", "Pt 1.381 2.392 0.003", "Pt -1.382 2.392 0.003", "Pt 2.763 -0.002 0.001", "Pt -2.763 -0.002 0.002", "Pt 1.381 -2.395 0.001", "Pt -1.382 -2.396 0.001", "Pt 2.796 1.614 -2.268", "Pt -2.797 1.614 -2.267", "Pt 0.000 3.229 2.271", "Pt -0.001 -3.232 -2.268", "Pt 2.797 -1.617 2.270", "Pt -2.798 -1.617 2.271", "Pt 0.000 1.607 4.528", "Pt 1.392 0.803 -4.528", "Pt -1.393 -0.806 4.528", "Pt 1.391 -0.806 4.528", "Pt -1.393 0.803 -4.528", "Pt 0.000 -1.610 -4.528", "Pt -1.396 4.004 -2.269", "Pt 2.771 3.211 2.272", "Pt 4.167 -0.796 -2.270", "Pt -4.167 0.793 2.272", "Pt 2.772 -3.213 -2.269"]}, "run_times": ["r²SCAN relaxation of the perfect crystal, in the DFT code (1 atoms): 16 s on 8 vCPUs (AMD EPYC).", "r²SCAN single points of the perfect crystal, in the DFT code (10 atoms): 279 s on 8 vCPUs (AMD EPYC).", "r²SCAN relaxations and single points along a slip, in the DFT code, 2 runs (10 atoms): 552 to 7,448 s each on 16 vCPUs (Intel Xeon, Intel Xeon 6975P-C).", "a search of a guest's sites and forms on the learned potential PET-MAD (120 atoms): 48 s on 16 vCPUs (Intel Xeon).", "r²SCAN runs of the wide cell without a guest, in the DFT code, 2 runs (120 atoms): 278 to 2,115 s each on 16 vCPUs (AMD EPYC, Intel Xeon 6975P-C).", "r²SCAN relaxation and single point of a guest at one site, in the DFT code, 5 runs (120 atoms): 87 to 92 s each on one H100.", "PBEsol search for the perfect crystal's volume, in the DFT code (1 atoms): 5 s on 8 vCPUs (AMD EPYC).", "PBEsol single points on r²SCAN's structures, in the DFT code, 3 runs (120 atoms): 912 to 1,214 s each on 16 vCPUs (AMD EPYC, Intel Xeon).", "RPBE search for the perfect crystal's volume, in the DFT code (1 atoms): 5 s on 8 vCPUs (AMD EPYC).", "RPBE single points on r²SCAN's structures, in the DFT code, 3 runs (120 atoms): 1,008 to 2,433 s each on 16 vCPUs (AMD EPYC, Intel Xeon)."]}